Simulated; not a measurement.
{"reaction": "CuCp + CH4 → CuH(CH3)Cp", "what": "Oxidative addition in the gas: the metal inserts into the C–H bond of CH4.", "abbreviations": {"Cp": "cyclopentadienyl, C5H5"}, "about": "One reaction of two uncharged molecules in the gas. The first is a precursor for atomic layer or chemical vapour deposition, a fragment of one or the product of its earlier exchanges, and the other a co-reactant, etchant, by-product or radical that it may meet. Such reactions run where doses overlap, and are only analogues of those on a surface. The reaction was listed by rule, so the same pair may react faster in another way, and its molecules may never have been made. Each is taken as a monomer, though some, such as BH3 and many of Al's, dimerise. Formulas show which atoms are joined, and no multiple bonds.", "method": {"program": "PySCF 2.15.1, in Gaussian basis sets with density fitting. Elements beyond Kr have scalar-relativistic core potentials, and lighter ones no relativity.", "search": "The learned potential OrbMol-v2 searched each molecule's shapes, conformers and spins. It sought the path from random guesses with the bonds half made, and by drawing the free molecules together, and followed each saddle down on both sides. Isomers of one complex are taken to interconvert freely.", "structures": "The lowest few forms of each molecule and the lowest path's saddles were relaxed in ωB97X-D3(BJ), in def2-TZVP with def2-SVP on C and H. So were that path's intermediates, and the reactants' complex and the deepest one where the potential binds them by over 34 kJ/mol, in one whole spin. That functional also gave the harmonic vibrations (by finite differences), the dipoles, the Mayer bond orders and the Hirshfeld charges, whose free atoms are spherical, spin-restricted Hartree–Fock ones.", "energies": "Single points on those structures in def2-TZVPD, with no counterpoise correction. ωB97M-V is the main method, and each molecule has the spin that is lowest in it. Open shells are unrestricted, and so is a singlet saddle, pair's complex or molecule with a partly filled d shell, where ωB97X-D3(BJ) finds that lower. Those states were tested for stability only in that functional, from which the others start. The d⁰ molecules of Cr, Ru and Os were tested too, unless a doubt says otherwise, but are taken as open shells only where all four functionals prefer that by 8 kJ/mol or more, since exact exchange favours it. Other singlet molecules are restricted and untested. r²SCAN has no exact exchange, and usually puts barriers too low. Spin–orbit coupling is left out, but for the levels of free O, OH and halogen atoms, which are from separate first-order PBE0 runs in our DFT code.", "CCSD(T)": "On restricted Hartree–Fock orbitals with a frozen core, in def2-TZVPP, plus MP2's change on going to def2-QZVPP. It isn't extrapolated to a complete basis. Transition metals' outer s and p shells, and the d shells of Ga to Br and In to I, are correlated in these valence bases with no counterpoise correction, which overbinds their saddles and complexes (by up to 26 kJ/mol, or 39%, in a few tests in MP2).", "thermal_terms": "Ideal gases at 1 bar, of rigid rotors with unscaled harmonic vibrations, each in one conformer. The entropy of modes under about 100 cm⁻¹ is damped by Grimme's formula. All the methods share these terms."}, "known_errors": ["Against measurements on small molecules, ωB97M-V missed three of our five marks. Its reaction enthalpies are off by 7 kJ/mol on average (8%) in 27 cases with no transition metal, which passed, and by 20 (24%) in 14 with one, which missed. Its 16 rates of abstraction are off threefold on average, which passed. Its 12 other rates are off twentyfold, and their changes between like cases by 106%, which missed. The worst are its only two of transition metals: Ti(NMe2)4 with NH3 is ten million times too slow, for no known reason, and Fe(CO)4 with H2, which changes spin, 20,000 times too fast. Its 20 activation energies are off by 7 kJ/mol (42%), which missed. In that order CCSD(T), which lacks that Ti case, is off by 6%, 16%, elevenfold, eightfold and 21%. Four more cases have no calculated rate. Nearly all the rates are of silanes and germanes, and none is of Mo, W, Ru, Rh or Ir, nor of an exchange between centres, a silylation, an addition to an oxo or a transfer of O.", "In 47 random cases with a rate, most of them small, a separate search from other random starts gave one over ten times higher in 1 (2%), by 300,000 times, and over ten times lower in 2.", "DFT refines only the potential's lowest saddle for a stage, unless that fails. "], "caution": "Some of these results are doubtful; see the notes after them.", "molecules": {"CuCp": {"spin": "singlet", "charges_e": ["Cu +0.42"], "dipole_D": 2.8, "symmetry_number": 5}, "CH4": {"spin": "singlet", "reacting_bonds": ["C–H 1.10 Å, order 1.00"], "dipole_D": 0.0, "symmetry_number": 12}, "CuH(CH3)Cp": {"spin": "triplet", "reacting_bonds": ["Cu–C 1.99 Å, order 0.82", "Cu–H 1.57 Å, order 0.79"], "charges_e": ["Cu +0.43"], "dipole_D": 2.54, "symmetry_number": 1}}, "the_parted_bond_in_the_product": "C–H 2.82 Å, order 0.02", "reaction_enthalpy_at_298_K_kJ_mol": {"ωB97M-V": 261.0, "PW6B95-D3(BJ)": 245.9, "PBE0-D3(BJ)": 225.6, "r²SCAN-D4": 161.1, "CCSD(T)": 271.2, "range": "110.1 kJ/mol, 47% of their mean size", "signs": "agree"}, "of_which_zero_point_kJ_mol": -14.6, "reaction_entropy_at_298_K_J_mol_K": -81.6, "ωB97M-V_reaction_free_energy_at_1_bar_kJ_mol": {"100 °C": 292.2, "200 °C": 301.2, "300 °C": 309.9, "400 °C": 318.3}, "paths": [{"whole_spin": "singlet", "tries": 264, "path": "None was found, which doesn't show that the reaction is slow."}, {"whole_spin": "triplet", "tries": 144, "path": "The lowest found, which DFT didn't confirm whole, so it has no rate. A lower one may exist.", "stages": [{"no_saddle_in_DFT": "The potential has one between the reactants' complex and the product. DFT converged one from it, but its descents didn't reach those minima.", "electronic_energy_of_the_potentials_saddle_over_the_free_reactants_kJ_mol": {"ωB97M-V": 320.1, "PW6B95-D3(BJ)": 301.6, "PBE0-D3(BJ)": 284.2, "r²SCAN-D4": 234.4, "range": "85.7 kJ/mol, 30% of their mean size", "signs": "agree"}}]}], "doubts": ["Some of these results are doubtful; see the notes after them."], "notes_on_the_results": {"caution": ["No singlet minimum was found for CuH(CH3)Cp. In ωB97X-D3(BJ) every such start rearranged, the best to a form at least 323 kJ/mol lower, in which a new C–H bond has formed. So the values below are for a high-lying triplet, and not for what the pair would really form."], "doubts": ["CCSD(T) is unsure for CuH(CH3)Cp, whose T1 diagnostic is 0.068.", "In ωB97X-D3(BJ) CuH(CH3)Cp has a singlet form at least 323 kJ/mol lower, in which a new C–H bond has formed, so it may not last."]}, "run_times": ["search over shapes, conformers and spins, with the learned potential OrbMol-v2, 3 runs (5 to 16 atoms): 9 to 70 s each on 4 vCPUs (AMD EPYC, Intel Xeon).", "ωB97X-D3(BJ) relaxations and vibrations, and single points in four functionals, in PySCF, 2 runs (11 to 16 atoms): 240 to 2,263 s each on 8 vCPUs (AMD EPYC).", "ωB97X-D3(BJ) relaxations and vibrations, and single points in four functionals, in PySCF (5 atoms): 15 s on 4 vCPUs (AMD EPYC).", "search for a reaction's path, with the learned potential OrbMol-v2, 4 runs (16 atoms): 500 to 749 s each on 16 vCPUs (AMD EPYC).", "ωB97X-D3(BJ) saddle search and vibrations, and single points in four functionals, in PySCF (16 atoms): 5,006 s on 8 vCPUs (AMD EPYC).", "CCSD(T) in a triple-zeta basis, and MP2 in that and a quadruple-zeta one, in PySCF (11 atoms): 1,173 s on 16 vCPUs (AMD EPYC).", "CCSD(T) in a triple-zeta basis, and MP2 in that and a quadruple-zeta one, in PySCF (5 atoms): 7 s on 4 vCPUs (AMD EPYC).", "CCSD(T) in a triple-zeta basis, and MP2 in that and a quadruple-zeta one, in PySCF (16 atoms): 11,511 s on 32 vCPUs (AMD EPYC)."]}